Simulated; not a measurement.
{"material": "amorphous Si₆₄La₃₆ oxide", "family": "silicate, aluminate and oxynitride glasses", "design": {"Al": 0, "Mg": 0, "Sr": 0, "La": 36, "Y": 0, "Sc": 0, "Ta": 0, "Ti": 0, "nitrogen": 0}, "nominal_atomic_percent": {"Si": 22.7, "La": 12.77, "O": 64.54}, "method": "One small cell of this glass, which a learned potential quenched from the melt. r²SCAN in the DFT code relaxed the atoms without spin, in a cell whose volume the potential had set, and HSE06 was run on the result. A gap lies between a cell's highest filled and lowest empty levels at Γ, so tail and defect states count. The formation energy is from the elements' crystals and O₂ and N₂ molecules, with no correction. The quench is many orders of magnitude faster than any real melt's, and the glass has no hydrogen or pores, so a deposited film may be denser or lighter. This composition may crystallise or unmix when it is really melted.", "check_against_measurements": "None of these values has been checked against measurements.", "atoms_in_the_cell": {"La": 10, "O": 51, "Si": 18}, "shows_crystalline_order": false, "formation_energy_ev_per_atom": -3.209, "r2scan_gap_ev": 4.687, "hse06_gap_ev": 5.964, "relaxation": {"converged": true, "steps": 7, "energy_change_ev": -0.124, "largest_force_left_ev_per_angstrom": 0.059}, "structure_from_the_learned_potential": {"cubic_cell_side_angstrom": 10.556, "positions_angstrom": {"La": [[5.622, 4.596, 7.222], [1.663, 3.848, 7.736], [3.566, 10.191, 9.677], [7.015, 0.034, 7.777], [9.681, 10.448, 0.188], [9.241, 5.5, 5.794], [1.647, 7.305, 1.526], [7.92, 6.814, 2.435], [3.124, 7.198, 5.355], [6.9, 1.865, 4.132]], "O": [[10.303, 6.074, 3.562], [9.584, 7.122, 8.753], [5.497, 4.69, 9.722], [0.914, 8.681, 9.969], [9.657, 3.663, 7.311], [6.011, 8.066, 2.387], [2.571, 9.84, 6.042], [8.141, 9.189, 9.272], [9.776, 1.566, 3.886], [5.638, 3.655, 3.589], [1.776, 0.496, 8.391], [0.334, 0.777, 6.261], [10.19, 9.698, 4.4], [4.309, 1.068, 5.045], [5.802, 0.336, 10.222], [5.471, 0.149, 2.329], [7.896, 0.571, 1.461], [8.61, 3.81, 4.104], [8.701, 5.063, 0.55], [3.59, 2.999, 6.749], [0.778, 3.686, 3.973], [6.1, 2.435, 1.34], [4.081, 4.169, 1.369], [1.703, 8.31, 3.731], [7.684, 3.987, 9.103], [6.092, 2.344, 6.383], [5.29, 6.511, 5.52], [7.185, 6.635, 9.92], [9.028, 7.983, 0.733], [8.241, 0.557, 5.682], [0.535, 9.714, 1.872], [3.665, 8.964, 1.339], [0.555, 8.854, 7.341], [9.97, 3.119, 1.786], [3.594, 5.712, 7.576], [7.328, 6.161, 6.98], [4.638, 0.634, 7.693], [0.784, 5.298, 0.848], [1.485, 6.593, 8.47], [3.021, 3.651, 9.517], [3.403, 6.175, 10.246], [3.601, 8.24, 8.5], [4.191, 9.244, 3.999], [2.034, 0.341, 3.74], [10.283, 3.449, 9.769], [6.469, 8.736, 6.532], [7.811, 7.158, 4.732], [6.522, 4.986, 1.387], [1.173, 5.554, 5.725], [2.47, 5.829, 3.463], [8.73, 1.527, 8.859]], "Si": [[3.965, 4.603, 10.37], [5.532, 3.822, 2.012], [4.852, 9.152, 2.435], [10.135, 4.293, 0.631], [7.134, 5.024, 10.333], [0.937, 9.677, 3.412], [1.092, 5.304, 4.075], [3.275, 10.435, 4.666], [9.74, 0.505, 5.133], [3.122, 6.742, 8.716], [8.425, 7.688, 9.798], [4.556, 1.744, 6.548], [6.356, 0.828, 1.083], [9.035, 3.101, 8.711], [0.479, 7.87, 8.66], [1.315, 10.299, 7.065], [9.914, 3.113, 3.416], [6.681, 7.284, 5.915]]}}, "structure_relaxed_by_dft": {"cubic_cell_side_angstrom": 10.556, "positions_angstrom": {"La": [[5.605, 4.584, 7.211], [1.698, 3.765, 7.743], [3.531, 10.168, 9.647], [7.034, 0.042, 7.783], [9.604, 10.486, 0.254], [9.291, 5.51, 5.837], [1.65, 7.324, 1.498], [7.915, 6.775, 2.486], [3.112, 7.173, 5.353], [6.892, 1.886, 4.066]], "O": [[10.302, 6.014, 3.575], [9.606, 7.193, 8.79], [5.506, 4.725, 9.702], [1.009, 8.721, 9.968], [9.693, 3.642, 7.345], [5.996, 8.031, 2.447], [2.548, 9.844, 6.023], [8.124, 9.221, 9.348], [9.737, 1.563, 3.834], [5.648, 3.756, 3.598], [1.804, 0.592, 8.315], [0.301, 0.794, 6.219], [10.169, 9.696, 4.366], [4.3, 1.051, 5.018], [5.74, 0.363, 10.215], [5.435, 0.11, 2.331], [7.824, 0.624, 1.483], [8.588, 3.805, 4.112], [8.75, 5.112, 0.51], [3.601, 2.965, 6.725], [0.768, 3.656, 4.017], [5.992, 2.411, 1.426], [4.084, 4.262, 1.368], [1.661, 8.28, 3.706], [7.7, 3.955, 9.118], [6.098, 2.319, 6.353], [5.297, 6.535, 5.561], [7.206, 6.65, 9.903], [9.05, 7.981, 0.785], [8.219, 0.554, 5.65], [0.541, 9.739, 1.852], [3.666, 8.926, 1.333], [0.539, 8.924, 7.371], [9.95, 3.173, 1.808], [3.57, 5.677, 7.565], [7.337, 6.088, 6.985], [4.652, 0.594, 7.662], [0.816, 5.294, 0.841], [1.472, 6.63, 8.417], [3.058, 3.629, 9.536], [3.386, 6.192, 10.204], [3.603, 8.229, 8.433], [4.157, 9.212, 4.004], [2.026, 0.326, 3.716], [10.3, 3.42, 9.801], [6.574, 8.699, 6.601], [7.836, 7.124, 4.766], [6.578, 4.934, 1.367], [1.217, 5.521, 5.732], [2.482, 5.815, 3.471], [8.752, 1.506, 8.866]], "Si": [[3.976, 4.637, 10.351], [5.512, 3.86, 2.021], [4.835, 9.115, 2.441], [10.158, 4.312, 0.632], [7.173, 5.035, 10.314], [0.929, 9.671, 3.393], [1.109, 5.268, 4.079], [3.259, 10.423, 4.649], [9.71, 0.509, 5.091], [3.102, 6.747, 8.681], [8.442, 7.714, 9.848], [4.573, 1.709, 6.519], [6.277, 0.827, 1.088], [9.062, 3.078, 8.733], [0.504, 7.925, 8.676], [1.301, 10.346, 7.034], [9.905, 3.13, 3.429], [6.717, 7.256, 5.956]]}}, "run_times": ["a learned potential's quench at 7 K/ps in LAMMPS, 4 melts to a run, 4 runs (398 to 403 atoms): 2,760 to 3,183 s each on 4 vCPUs (AMD EPYC, Intel Xeon).", "a learned potential's quench of 6 small cells in LAMMPS (79 atoms): 180 s on 4 vCPUs (Intel Xeon).", "r²SCAN relaxation, 6 runs (79 atoms): 43 to 125 s each on 16 vCPUs (AMD EPYC, Intel Xeon).", "r²SCAN single point, 6 runs (79 atoms): 5 to 10 s each on 16 vCPUs (AMD EPYC, Intel Xeon).", "HSE06 single point, 6 runs (79 atoms): 12 to 37 s each on 16 vCPUs (AMD EPYC, Intel Xeon)."]}